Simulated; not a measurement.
{"reaction": "MgCp2 + HCl → MgCpCl + CpH", "what": "Protolysis in the gas: the Cl of HCl takes the place of Cp on Mg, and that leaves with its H.", "abbreviations": {"CpH": "cyclopentadiene, C5H6", "Cp": "cyclopentadienyl, C5H5"}, "about": "One reaction of two uncharged molecules in the gas. The first is a precursor for atomic layer or chemical vapour deposition, a fragment of one or the product of its earlier exchanges, and the other a co-reactant, etchant, by-product or radical that it may meet. Such reactions run where doses overlap, and are only analogues of those on a surface. The reaction was listed by rule, so the same pair may react faster in another way, and its molecules may never have been made. Each is taken as a monomer, though some, such as BH3 and many of Al's, dimerise. Formulas show which atoms are joined, and no multiple bonds.", "method": {"program": "PySCF 2.15.1, in Gaussian basis sets with density fitting. Elements beyond Kr have scalar-relativistic core potentials, and lighter ones no relativity.", "search": "The learned potential OrbMol-v2 searched each molecule's shapes, conformers and spins. It sought the path from random guesses with the bonds half made, and by drawing the free molecules together, and followed each saddle down on both sides. Isomers of one complex are taken to interconvert freely.", "structures": "The lowest few forms of each molecule and the lowest path's saddles were relaxed in ωB97X-D3(BJ), in def2-TZVP with def2-SVP on C and H. So were that path's intermediates, and the reactants' complex and the deepest one where the potential binds them by over 34 kJ/mol, in one whole spin. That functional also gave the harmonic vibrations (by finite differences), the dipoles, the Mayer bond orders and the Hirshfeld charges, whose free atoms are spherical, spin-restricted Hartree–Fock ones.", "energies": "Single points on those structures in def2-TZVPD, with no counterpoise correction. ωB97M-V is the main method, and each molecule has the spin that is lowest in it. Open shells are unrestricted, and so is a singlet saddle, pair's complex or molecule with a partly filled d shell, where ωB97X-D3(BJ) finds that lower. Those states were tested for stability only in that functional, from which the others start. The d⁰ molecules of Cr, Ru and Os were tested too, unless a doubt says otherwise, but are taken as open shells only where all four functionals prefer that by 8 kJ/mol or more, since exact exchange favours it. Other singlet molecules are restricted and untested. r²SCAN has no exact exchange, and usually puts barriers too low. Spin–orbit coupling is left out, but for the levels of free O, OH and halogen atoms, which are from separate first-order PBE0 runs in our DFT code.", "CCSD(T)": "On restricted Hartree–Fock orbitals with a frozen core, in def2-TZVPP, plus MP2's change on going to def2-QZVPP. It isn't extrapolated to a complete basis. Transition metals' outer s and p shells, and the d shells of Ga to Br and In to I, are correlated in these valence bases with no counterpoise correction, which overbinds their saddles and complexes (by up to 26 kJ/mol, or 39%, in a few tests in MP2).", "thermal_terms": "Ideal gases at 1 bar, of rigid rotors with unscaled harmonic vibrations, each in one conformer. The entropy of modes under about 100 cm⁻¹ is damped by Grimme's formula. All the methods share these terms.", "rates": "Transition-state theory from the free reactants over each saddle, with Eckart's tunnelling. That is in series with their meeting, as hard spheres 5 Å across, and with the products' parting, by detailed balance with such a meeting (or for a single product, with its falling apart at kT/h). They're forward rates, in the limit of high pressure, with any complex in a steady state. An error of 10 kJ/mol changes one eightfold at 300 °C. The shared entropies' error can be tenfold too, and isn't in the spread."}, "known_errors": ["Against measurements on small molecules, ωB97M-V missed three of our five marks. Its reaction enthalpies are off by 7 kJ/mol on average (8%) in 27 cases with no transition metal, which passed, and by 20 (24%) in 14 with one, which missed. Its 16 rates of abstraction are off threefold on average, which passed. Its 12 other rates are off twentyfold, and their changes between like cases by 106%, which missed. The worst are its only two of transition metals: Ti(NMe2)4 with NH3 is ten million times too slow, for no known reason, and Fe(CO)4 with H2, which changes spin, 20,000 times too fast. Its 20 activation energies are off by 7 kJ/mol (42%), which missed. In that order CCSD(T), which lacks that Ti case, is off by 6%, 16%, elevenfold, eightfold and 21%. Four more cases have no calculated rate. Nearly all the rates are of silanes and germanes, and none is of Mo, W, Ru, Rh or Ir, nor of an exchange between centres, a silylation, an addition to an oxo or a transfer of O.", "In 47 random cases with a rate, most of them small, a separate search from other random starts gave one over ten times higher in 1 (2%), by 300,000 times, and over ten times lower in 2.", "DFT refines only the potential's lowest saddle for a stage, unless that fails. "], "molecules": {"MgCp2": {"spin": "singlet", "reacting_bonds": ["Mg–C 2.32 Å, order 0.27; summed over that group's 5 donor atoms, 1.33"], "charges_e": ["Mg +0.49"], "dipole_D": 0.0, "symmetry_number": 10}, "HCl": {"spin": "singlet", "reacting_bonds": ["H–Cl 1.28 Å, order 0.99"], "dipole_D": 1.26, "symmetry_number": 1}, "MgCpCl": {"spin": "singlet", "reacting_bonds": ["Mg–Cl 2.19 Å, order 0.96"], "charges_e": ["Mg +0.56"], "dipole_D": 3.1, "symmetry_number": 5}, "CpH": {"spin": "singlet", "reacting_bonds": ["H–C 1.11 Å, order 0.92"], "dipole_D": 0.49, "symmetry_number": 2}}, "reaction_enthalpy_at_298_K_kJ_mol": {"ωB97M-V": -46.0, "PW6B95-D3(BJ)": -40.7, "PBE0-D3(BJ)": -42.7, "r²SCAN-D4": -41.0, "CCSD(T)": -30.6, "range": "15.4 kJ/mol, 38% of their mean size", "signs": "agree"}, "of_which_zero_point_kJ_mol": 9.8, "reaction_entropy_at_298_K_J_mol_K": 33.6, "ωB97M-V_reaction_free_energy_at_1_bar_kJ_mol": {"100 °C": -58.8, "200 °C": -62.3, "300 °C": -65.6, "400 °C": -68.8}, "paths": [{"whole_spin": "singlet", "tries": 224, "path": "The lowest found. A lower one may exist.", "stages": [{"saddle_between": "the reactants' complex and the products' complex, by descents in DFT", "imaginary_mode_cm-1": "103i", "enthalpy_over_the_free_reactants_at_298_K_kJ_mol": {"ωB97M-V": 19.2, "PW6B95-D3(BJ)": 17.9, "PBE0-D3(BJ)": 10.9, "r²SCAN-D4": 10.3, "range": "8.9 kJ/mol, 61% of their mean size", "signs": "agree"}, "of_which_zero_point_kJ_mol": 1.3, "entropy_at_298_K_J_mol_K": -124.6, "parting": ["Mg–C 2.30 Å, order 0.30; summed over that group's 5 donor atoms, 1.09", "H–Cl 1.32 Å, order 0.82"], "forming": ["Mg–Cl 2.70 Å, order 0.28", "H–C 1.90 Å, order 0.10"], "charge_on_the_first_reactants_atoms_e": -0.06, "structure_Å": "Mg 0.00 0.00 0.00; C 0.99 -2.26 -1.28; H 1.02 -3.33 -1.06; C 2.01 -1.31 -0.99; H 2.93 -1.51 -0.43; C 1.66 -0.08 -1.60; H 2.26 0.83 -1.60; C 0.40 -0.26 -2.25; H -0.13 0.49 -2.84; C -0.02 -1.60 -2.04; H -0.93 -2.05 -2.43; C -0.37 1.22 1.95; H -0.07 0.82 2.92; C 0.43 2.04 1.10; H 1.44 2.39 1.31; C -0.34 2.36 -0.05; H -0.01 2.97 -0.89; C -1.61 1.73 0.08; H -2.43 1.78 -0.64; C -1.62 1.02 1.31; H -2.46 0.45 1.71; Cl -0.45 -2.19 1.52; H 0.17 -2.53 0.41"}], "lowest_complexes_found": [{"what": "the products' complex", "enthalpy_over_the_free_reactants_at_298_K_kJ_mol": {"ωB97M-V": -82.6, "PW6B95-D3(BJ)": -77.4, "PBE0-D3(BJ)": -79.1, "r²SCAN-D4": -78.0, "range": "5.2 kJ/mol, 7% of their mean size", "signs": "agree"}, "entropy_at_298_K_J_mol_K": -103.6, "parting": ["Mg–C 2.62 Å, order 0.14; summed over that group's 5 donor atoms, 0.26", "H–Cl 2.83 Å, order 0.00"], "forming": ["Mg–Cl 2.22 Å, order 0.89", "H–C 1.10 Å, order 0.90"], "charge_on_the_first_reactants_atoms_e": 0.33}]}], "rates": {"°C": [100, 200, 300, 400], "log10_rate_constant_cm3_per_molecule_and_s": {"ωB97M-V": [-15.6, -14.9, -14.4, -14.0], "PW6B95-D3(BJ)": [-15.5, -14.8, -14.3, -13.9], "PBE0-D3(BJ)": [-14.5, -14.0, -13.7, -13.4], "r²SCAN-D4": [-14.4, -13.9, -13.6, -13.3], "range": [1.2, 1.0, 0.8, 0.7]}, "ωB97M-V_log10_chance_per_collision": [-6.3, -5.6, -5.1, -4.8], "ωB97M-V_limited_at_300_°C_by": "a saddle", "ωB97M-V_tunnelling_factor_at_the_highest_saddle": [1.0, 1.0, 1.0, 1.0]}, "doubts": ["Some of these results are doubtful; see the notes after them."], "notes_on_the_results": {"doubts": ["DFT didn't confirm the potential's lowest saddle for a stage of the singlet path, so the one given is from its next, which was up to 39 kJ/mol higher."]}, "run_times": ["search over shapes, conformers and spins, with the learned potential OrbMol-v2, 4 runs (2 to 21 atoms): 10 to 115 s each on 4 vCPUs (AMD EPYC).", "ωB97X-D3(BJ) relaxations and vibrations, and single points in four functionals, in PySCF, 2 runs (12 to 21 atoms): 233 to 1,475 s each on 8 vCPUs (AMD EPYC, Intel Xeon).", "ωB97X-D3(BJ) relaxations and vibrations, and single points in four functionals, in PySCF, 2 runs (2 to 11 atoms): 8 to 154 s each on 4 vCPUs (AMD EPYC).", "search for a reaction's path, with the learned potential OrbMol-v2, 2 runs (23 atoms): 1,141 to 1,247 s each on 16 vCPUs (AMD EPYC).", "ωB97X-D3(BJ) saddle search and vibrations, and single points in four functionals, in PySCF (23 atoms): 8,557 s on 8 vCPUs (AMD EPYC).", "ωB97X-D3(BJ) relaxation of a complex, its vibrations, and single points in four functionals, in PySCF (23 atoms): 2,356 s on 8 vCPUs (Intel Xeon).", "CCSD(T) in a triple-zeta basis, and MP2 in that and a quadruple-zeta one, in PySCF (21 atoms): 6,160 s on 32 vCPUs (Intel Xeon).", "CCSD(T) in a triple-zeta basis, and MP2 in that and a quadruple-zeta one, in PySCF (2 atoms): 4 s on 4 vCPUs (AMD EPYC).", "CCSD(T) in a triple-zeta basis, and MP2 in that and a quadruple-zeta one, in PySCF (12 atoms): 935 s on 16 vCPUs (AMD EPYC).", "CCSD(T) in a triple-zeta basis, and MP2 in that and a quadruple-zeta one, in PySCF (11 atoms): 295 s on 8 vCPUs (AMD EPYC)."]}